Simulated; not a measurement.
{"subject": "Diffusion of O as an interstitial along the coincidence interface of IrAl(110) with O-terminated α-quartz SiO2(0001)", "series": ["Interstitials diffusing along the coincidence interface of IrAl(110) with O-terminated α-quartz SiO2(0001), in which the moving element changes", "Diffusion of O as an interstitial along interfaces of IrAl (CsCl type), in which the liner or cap changes"], "method": "Plane-wave PAW r²SCAN, at a cutoff of 570 eV, with no spin–orbit coupling, zero-point energy, tunnelling or entropy. The periodic cell has 228 sites and one defect, 8.5 Å from its images. Its size is fixed, as are the atoms at its second interface, 12.9 Å away through the IrAl and 11.5 Å on the other side. The perfect crystal's cell has 128 sites, and meshes that are about as dense. The perfect crystal's lowest form was also relaxed in r²SCAN in a cell of 432 sites. That changes its lowest energy by -0.19 eV in r²SCAN, and the segregation energies count from there. PBEsol and RPBE take r²SCAN's change. The perfect crystal's barriers are still the smaller cell's. A learned potential proposed the defect's forms and the hops between them, some of several atoms at once, from 4.5 Å into the IrAl, where heights are negative, to 1.0 Å beyond the interface. The guest wasn't tried on the sites of the SiO2 or inside that, where it may lie lower. An optimiser of ours then relaxed on r²SCAN's forces the forms that might be lowest, and the forms and saddles of the lowest routes, aiming at 0.03 eV/Å, on 3 k-points and with a Gaussian smearing of 0.25 eV. Those runs had no spin. Hops in which atoms pass from site to site in a ring round the cell, or that take an antisite about half its width from the rest of the defect, were left out. Each relaxed hop was traced from end to end, in steps that move no atom by more than about 1 Å, so a short one may have no points but its ends and its top. No frequencies were calculated. Each energy is a single point on 19 k-points, with a search for lower electronic states, extrapolated from a smearing of 0.15 eV. There the program solves a few k-points and interpolates to the rest, and the search's trials take a coarser mesh. The other methods are such single points on r²SCAN's deciding structures, on 19 k-points, scaled to their own volume of IrAl: PBEsol (510 eV, lengths × 0.9984) and RPBE (510 eV, lengths × 1.0128). Lengths, charges and moments are r²SCAN's. A route is a chain of hops that carries O on without end, at least partly along the named direction, and its migration barrier is its highest point over that defect's lowest form. Each migration barrier counts from the lowest state in its own cell, so where the interface binds the mover it can have a higher one than the crystal and still carry more.", "known_errors": "In random cases without a gap, a second search, twice as hard and on another potential, changed the easiest direction's value by 0.03 eV on average (2% of the mean value), and by over 0.1 eV in 4 of 32, and the other direction's by 0.02 eV on average (1% of the mean value), and by over 0.1 eV in 3 of 32. In tests, mostly of metals' grain boundaries, a new search in a cell of about twice the area changed the easiest direction's value by 0.15 eV on average (8% of the mean value), and by over 0.1 eV in 7 of 12, and the other direction's by 0.13 eV on average (6% of the mean value), and by over 0.1 eV in 3 of 11. One ordered boundary or interface at 0 K isn't a real one, which is more disordered and has many routes. Perfect IrAl is barely stable against vacancies, and in r²SCAN slightly unstable. ", "lab_check": "This sort missed its lab check, of activation energies along wires' interfaces. Differences between liners or caps were off by 0.39 eV, or 128% of their measured size. Real liners and caps are often amorphous, and ours are crystals.", "clean_interface": {"method": "r²SCAN", "surface_cells_of_wire_and_partner": [10, 6], "angle_between_their_shortest_lattice_vectors_deg": 0.0, "wire_strain_percent": 0, "partner_principal_strains_percent": [1.4, -0.6], "wire_thickness_A": 12.9, "partner_thickness_A": 11.5, "wire_atoms_in_a_full_layer": 20, "wire_atoms_added_at_the_interface": 6, "wires_outer_layers": [{"atoms": 6, "spacing_from_the_partners_first_layer_A": 0.51}, {"atoms": 20, "spacing_from_the_partners_first_layer_A": 2.4}], "pairs_across_the_interface": {"Al-O": {"shortest_A": 1.7, "within_2.24_A": {"pairs_per_nm2": 14.2, "mean_A": 1.84}}, "Al-Si": {"shortest_A": 3.0}, "Ir-O": {"shortest_A": 3.05}, "Ir-Si": {"shortest_A": 4.02}}, "work_of_parting_one_layer_within_the_wire_J_m2": 3.75, "partner": "Every layer of it has distorted, by 0.19 to 1.0 Å.", "found_by": "learned potentials' searches over translations and the number of the wire's formula units, with the lowest forms relaxed in r²SCAN. The orientation and termination were chosen, and the interface was kept sharp.", "antisites": "The clean interface already has Ir on sites of the crystal's Al (1.3 to 1.4 Å from the plane). Sites here are named by their atoms in the clean cell. So a guest or vacancy in such an atom's place is really on the other sublattice, and its binding includes that antisite's removal, while the other element in its place restores the crystal's order."}, "doubts": ["Some of these results are doubtful; see the notes after them."], "in_the_perfect_crystal": [{"defect": "O as an interstitial", "searched": {"PET-MAD": {"starts": 19, "forms": 1, "paths": 17}, "r²SCAN": {"forms": 1, "paths": 2, "further_tops_looked_at": 1}}, "forms": [{"form": "A", "O": {"neighbours_A": {"Al": [1.8, 1.8], "Ir": [2.0, 2.01]}, "next_atom_beyond_those_A": 2.67, "Voronoi_volume_A3": 9.0, "Bader_charge_e": -1.49}, "over_the_lowest_form_eV": {"r²SCAN": 0.0}}], "main_hops": [{"hop": 1, "between_forms": ["A", "A"], "atoms_that_move_A": [["O", 1.12]], "O_at_the_top": {"neighbours_A": {"Al": [1.74, 1.74]}, "next_atom_beyond_those_A": 2.11, "Voronoi_volume_A3": 9.5, "Bader_charge_e": -1.51}, "top_over_its_two_ends_eV": {"r²SCAN": [0.26, 0.26]}, "top_over_the_lowest_form_eV": {"r²SCAN": 0.26}}, {"hop": 2, "between_forms": ["A", "A"], "atoms_that_move_A": [["O", 1.0]], "O_at_the_top": {"neighbours_A": {"Al": [1.8, 2.08, 2.09], "Ir": [1.97, 1.97]}, "next_atom_beyond_those_A": 2.62, "Voronoi_volume_A3": 8.7, "Bader_charge_e": -1.53}, "top_over_its_two_ends_eV": {"r²SCAN": [0.26, 0.26]}, "top_over_the_lowest_form_eV": {"r²SCAN": 0.26}}], "lowest_route_in_any_direction": {"hops_in_a_repeat": 4, "repeat_A": 2.99, "highest_hop": 2, "migration_barrier_eV": {"r²SCAN": 0.26, "PBEsol": 0.29, "RPBE": 0.25}}}], "at_the_interface": [{"defect": "O as an interstitial", "searched": {"PET-MAD": {"starts": 224, "forms": 78, "paths": 468}, "r²SCAN": {"forms": 18, "paths": 18, "further_tops_looked_at": 17}}, "forms": [{"form": "A", "O": {"height_A": 0.44, "neighbours_A": {"Al": [1.87, 1.89, 2.01], "Ir": [2.25]}, "next_atom_beyond_those_A": 2.61, "Voronoi_volume_A3": 11.2, "Bader_charge_e": -1.59, "moment_muB": 0.0}, "over_the_lowest_form_eV": {"r²SCAN": 0.0}}, {"form": "B", "O": {"height_A": -0.13, "neighbours_A": {"Al": [1.84, 1.94, 1.98], "Ir": [2.19]}, "next_atom_beyond_those_A": 2.65, "Voronoi_volume_A3": 14.3, "Bader_charge_e": -1.6}, "over_the_lowest_form_eV": {"r²SCAN": 0.1}}, {"form": "C", "O": {"height_A": -0.22, "neighbours_A": {"Al": [1.85, 1.92, 1.95], "Ir": [2.18]}, "next_atom_beyond_those_A": 2.66, "Voronoi_volume_A3": 13.9, "Bader_charge_e": -1.61, "moment_muB": 0.0}, "over_the_lowest_form_eV": {"r²SCAN": 0.16}}, {"form": "D", "O": {"height_A": 0.05, "neighbours_A": {"Al": [1.86, 1.92], "Ir": [2.15, 2.18]}, "next_atom_beyond_those_A": 2.69, "Voronoi_volume_A3": 13.7, "Bader_charge_e": -1.37}, "over_the_lowest_form_eV": {"r²SCAN": 0.21}}, {"form": "E", "O": {"height_A": -0.08, "neighbours_A": {"Al": [1.75, 1.8]}, "next_atom_beyond_those_A": 2.22, "Voronoi_volume_A3": 14.0, "Bader_charge_e": -1.5, "moment_muB": -0.0}, "atoms_between_sites": ["Al", "O"], "host_atoms_well_off_their_sites": 1, "over_the_lowest_form_eV": {"r²SCAN": 0.59}}, {"form": "F", "O": {"height_A": -0.34, "neighbours_A": {"Al": [1.87], "Ir": [1.96, 2.02]}, "next_atom_beyond_those_A": 2.43, "Voronoi_volume_A3": 15.0, "Bader_charge_e": -1.15}, "atoms_between_sites": ["Al", "O"], "host_atoms_well_off_their_sites": 1, "over_the_lowest_form_eV": {"r²SCAN": 0.87}}, {"form": "G", "O": {"height_A": 0.14, "neighbours_A": {"Al": [1.78], "Ir": [2.03, 2.14]}, "next_atom_beyond_those_A": 2.73, "Voronoi_volume_A3": 15.1, "Bader_charge_e": -1.15, "moment_muB": -0.0}, "over_the_lowest_form_eV": {"r²SCAN": 0.92}}, {"form": "H", "O": {"height_A": -0.04, "neighbours_A": {"Al": [1.84, 1.84], "Ir": [2.11]}, "next_atom_beyond_those_A": 2.49, "Voronoi_volume_A3": 14.6, "Bader_charge_e": -1.48, "moment_muB": 0.0}, "over_the_lowest_form_eV": {"r²SCAN": 1.01}}, {"form": "I", "O": {"height_A": -0.94, "neighbours_A": {"Al": [1.79, 1.84]}, "next_atom_beyond_those_A": 2.27, "Voronoi_volume_A3": 11.8, "Bader_charge_e": -1.48, "moment_muB": -0.0}, "over_the_lowest_form_eV": {"r²SCAN": 1.01}}, {"form": "J", "O": {"height_A": -0.49, "neighbours_A": {"Al": [1.83, 1.88], "Ir": [2.04, 2.06]}, "next_atom_beyond_those_A": 2.45, "Voronoi_volume_A3": 11.8, "Bader_charge_e": -1.37}, "over_the_lowest_form_eV": {"r²SCAN": 1.23}}, {"form": "K", "O": {"height_A": -0.09, "neighbours_A": {"Al": [1.88, 1.88, 1.95], "Ir": [2.12]}, "next_atom_beyond_those_A": 2.48, "Voronoi_volume_A3": 12.0, "Bader_charge_e": -1.6, "moment_muB": 0.0}, "over_the_lowest_form_eV": {"r²SCAN": 1.25}}, {"form": "L", "O": {"height_A": -0.38, "neighbours_A": {"Al": [1.86, 1.88], "Ir": [2.03, 2.12]}, "next_atom_beyond_those_A": 2.49, "Voronoi_volume_A3": 12.4, "Bader_charge_e": -1.38}, "atoms_between_sites": ["Al", "O"], "over_the_lowest_form_eV": {"r²SCAN": 1.32}}, {"form": "M", "O": {"height_A": 0.2, "neighbours_A": {"Al": [1.78, 1.8], "Ir": [2.1]}, "next_atom_beyond_those_A": 2.51, "Voronoi_volume_A3": 14.5, "Bader_charge_e": -1.47, "moment_muB": 0.0}, "over_the_lowest_form_eV": {"r²SCAN": 1.36}}], "main_hops": [{"hop": 1, "between_forms": ["C", "E"], "atoms_that_move_A": [["O", 1.86], ["Al", 0.92]], "O_at_the_top": {"height_A": -0.59, "neighbours_A": {"Al": [1.82, 1.88]}, "next_atom_beyond_those_A": 2.15, "Voronoi_volume_A3": 14.6, "Bader_charge_e": -1.48, "moment_muB": -0.0}, "top_over_its_two_ends_eV": {"r²SCAN": [0.78, 0.35]}, "top_over_the_lowest_form_eV": {"r²SCAN": 0.94}}, {"hop": 2, "between_forms": ["H", "I"], "atoms_that_move_A": [["O", 1.68]], "O_at_the_top": {"height_A": -0.68, "neighbours_A": {"Al": [1.77, 1.86], "Ir": [2.1]}, "next_atom_beyond_those_A": 2.42, "Voronoi_volume_A3": 13.2, "Bader_charge_e": -1.48, "moment_muB": -0.0}, "top_over_its_two_ends_eV": {"r²SCAN": [0.12, 0.11]}, "top_over_the_lowest_form_eV": {"r²SCAN": 1.13}}, {"hop": 3, "between_forms": ["H", "C"], "atoms_that_move_A": [["O", 2.24]], "O_at_the_top": {"height_A": 0.2, "neighbours_A": {"Al": [1.77], "Ir": [2.03]}, "next_atom_beyond_those_A": 2.57, "Voronoi_volume_A3": 15.7, "Bader_charge_e": -1.29, "moment_muB": 0.0}, "top_over_its_two_ends_eV": {"r²SCAN": [0.49, 1.34]}, "top_over_the_lowest_form_eV": {"r²SCAN": 1.5}}, {"hop": 4, "between_forms": ["G", "M"], "atoms_that_move_A": [["O", 1.25]], "O_at_the_top": {"height_A": 0.16, "neighbours_A": {"Al": [1.8, 2.15], "Ir": [2.19, 2.2]}, "next_atom_beyond_those_A": 2.66, "Voronoi_volume_A3": 13.9, "Bader_charge_e": -1.29, "moment_muB": -0.0}, "top_over_its_two_ends_eV": {"r²SCAN": [0.61, 0.17]}, "top_over_the_lowest_form_eV": {"r²SCAN": 1.53}}, {"hop": 5, "between_forms": ["K", "A"], "atoms_that_move_A": [["O", 2.75]], "O_at_the_top": {"height_A": -0.25, "neighbours_A": {"Al": [1.77, 1.83], "Ir": [2.04]}, "next_atom_beyond_those_A": 2.42, "Voronoi_volume_A3": 12.4, "Bader_charge_e": -1.5, "moment_muB": 0.01}, "top_over_its_two_ends_eV": {"r²SCAN": [0.42, 1.66]}, "top_over_the_lowest_form_eV": {"r²SCAN": 1.66}}, {"hop": 6, "between_forms": ["F", "J"], "atoms_that_move_A": [["O", 1.5], ["Al", 0.88]], "O_at_the_top": {"height_A": -0.62, "neighbours_A": {"Al": [1.81], "Ir": [1.94]}, "next_atom_beyond_those_A": 2.35, "Voronoi_volume_A3": 12.5, "Bader_charge_e": -1.22}, "top_over_its_two_ends_eV": {"r²SCAN": [0.8, 0.45]}, "top_over_the_lowest_form_eV": {"r²SCAN": 1.67}}, {"hop": 7, "between_forms": ["E", "I"], "atoms_that_move_A": [["O", 3.47], ["Al", 0.94]], "O_at_the_top": {"height_A": 0.01, "neighbours_A": {"Al": [1.78, 1.8], "Ir": [2.04]}, "next_atom_beyond_those_A": 2.45, "Voronoi_volume_A3": 13.7, "Bader_charge_e": -1.51, "moment_muB": 0.0}, "top_over_its_two_ends_eV": {"r²SCAN": [1.1, 0.67]}, "top_over_the_lowest_form_eV": {"r²SCAN": 1.68}}, {"hop": 8, "between_forms": ["L", "D"], "atoms_that_move_A": [["O", 2.67]], "O_at_the_top": {"height_A": 0.14, "neighbours_A": {"Al": [1.76], "Ir": [1.9]}, "next_atom_beyond_those_A": 2.48, "Voronoi_volume_A3": 16.6, "Bader_charge_e": -1.18, "moment_muB": 0.07}, "top_over_its_two_ends_eV": {"r²SCAN": [0.38, 1.49]}, "top_over_the_lowest_form_eV": {"r²SCAN": 1.7}}], "lowest_route_along_[001]": {"hops_in_a_repeat": 15, "repeat_A": {"[001]": 14.97, "[1-10]": 8.47}, "highest_hop": 8, "migration_barrier_eV": {"r²SCAN": 1.7, "PBEsol": 1.65, "RPBE": 1.62}}, "lowest_route_along_[1-10]": {"hops_in_a_repeat": 4, "repeat_A": {"[001]": 0.0, "[1-10]": 8.47}, "highest_hop": 7, "migration_barrier_eV": {"r²SCAN": 1.68, "PBEsol": 1.64, "RPBE": 1.53}}}], "result": {"in the perfect crystal": {"migration_barrier_eV": {"r²SCAN": 0.26, "PBEsol": 0.29, "RPBE": 0.25}}, "along [001]": {"migration_barrier_eV": {"r²SCAN": 1.7, "PBEsol": 1.65, "RPBE": 1.62}}, "along [1-10]": {"migration_barrier_eV": {"r²SCAN": 1.68, "PBEsol": 1.64, "RPBE": 1.53}}, "segregation_energy_eV_negative_if_bound": {"r²SCAN": -3.87, "PBEsol": -3.55, "RPBE": -3.34}, "easiest_top_over_the_lowest_state_in_the_perfect_crystal_eV": {"r²SCAN": -2.18, "PBEsol": -1.91, "RPBE": -1.81}, "easiest_direction_less_the_perfect_crystal_eV": {"r²SCAN": 1.43, "PBEsol": 1.35, "RPBE": 1.28}, "agreement": "The methods agree on the sign. In r²SCAN, PBEsol and RPBE the migration barrier is higher along the interface. They span 0.15 eV, or 10% of the largest.", "with_the_segregation_energy_counted": {"about": "That difference plus the segregation energy is the change in the activation energy of the flux that this defect carries, while it's dilute and in equilibrium with the perfect crystal. A strongly bound one soon fills its sites, and then gains less. Another defect may carry more.", "easiest_direction_less_the_perfect_crystal_eV": {"r²SCAN": -2.44, "PBEsol": -2.2, "RPBE": -2.06}, "agreement": "The methods agree on the sign. In r²SCAN, PBEsol and RPBE that flux has a lower activation energy along the interface. They span 0.38 eV, or 16% of the largest."}, "log10_rates": {"about": "The common logarithm of (kT/h) exp(−E/kT), per second, with that migration barrier as E. The prefactor is assumed, and entropies and correlation are left out, so it may be off by a few powers of ten. It's for a defect that is already there.", "at_100_C": {"easiest direction": {"r²SCAN": -9.8, "PBEsol": -9.3, "RPBE": -7.8, "spread": 2.0}, "perfect crystal": {"r²SCAN": 9.4, "PBEsol": 9.0, "RPBE": 9.5, "spread": 0.5}}, "at_400_C": {"easiest direction": {"r²SCAN": 0.6, "PBEsol": 0.9, "RPBE": 1.7, "spread": 1.1}, "perfect crystal": {"r²SCAN": 11.2, "PBEsol": 11.0, "RPBE": 11.3, "spread": 0.3}}}}, "structures": {"of": "O as an interstitial, at the interface, relaxed in r²SCAN", "cell_A": [[0.0, 8.4671, 0.0], [-14.9678, 0.0, 0.0], [-0.5509, -0.9643, 24.3807]], "interface_at_z_A": 12.19, "symbols": "Ir Al Ir Al Ir Al Ir Al Ir Al Ir Al Ir Al Ir Al Ir Al Ir Al Si Si Si Si Si Si O O O O O O O O O O O O Ir Al Ir Al Ir Al Ir Al Ir Al Ir Al Ir Al Ir Al Ir Al Ir Al Ir Al Ir Al Ir Al Ir Al Ir Al Ir Al Ir Al Ir Al Ir Al Ir Al Ir Al Ir Al Ir Al Ir Al Ir Al Ir Al Ir Al Ir Al Ir Al Ir Al Ir Al Ir Al Ir Al Ir Al Ir Al Ir Al Ir Al Ir Al Ir Al Ir Al Ir Al Ir Al Ir Al Ir Al Ir Al Ir Al Ir Al Ir Al Ir Al Ir Al O O O O O O O O O O O O Si Si Si Si Si Si O O O O O O O O O O O O Si Si Si Si Si Si O O O O O O O O O O O O Si Si Si Si Si Si O O O O O O O O O O O O Si Si Si Si Si Si O O O O O O O O O O O O Ir Al Al Ir Al Ir O", "lowest_form_A": [[3.05, -0.23, 0.2], [4.18, -7.83, 24.22], [3.31, -4.6, 0.14], [4.09, -3.41, 24.14], [6.31, -0.38, 0.15], [7.1, -7.71, 24.37], [6.32, -4.42, 0.19], [7.38, -3.42, 23.81], [9.28, -0.2, 0.21], [10.08, -7.59, 23.8], [9.23, -4.55, 0.22], [10.66, -2.52, 0.08], [12.12, -0.31, 0.22], [13.04, -7.75, 24.34], [12.22, -4.42, 0.24], [12.87, -3.31, 23.64], [0.27, -0.23, 0.21], [0.79, -7.56, 23.6], [0.08, -4.5, 0.21], [1.73, -2.67, 0.03], [0.24, -2.73, 21.72], [5.24, -2.66, 21.55], [10.26, -2.48, 21.78], [2.75, -6.89, 21.5], [7.68, -6.74, 21.75], [12.79, -6.76, 21.79], [1.25, -2.55, 22.99], [6.49, -2.48, 22.59], [11.62, -2.32, 22.66], [3.7, -6.8, 22.83], [9.06, -6.65, 22.62], [14.03, -6.82, 22.89], [3.99, -3.16, 22.41], [9.15, -2.93, 22.92], [13.97, -3.56, 22.31], [6.5, -6.99, 22.83], [11.67, -7.21, 22.92], [1.38, -7.52, 21.98], [3.23, -6.8, 2.18], [4.73, -4.68, 2.13], [3.21, -2.57, 2.16], [4.7, -0.46, 2.07], [6.19, -6.81, 2.15], [7.71, -4.67, 2.17], [6.19, -2.56, 2.18], [7.71, -0.46, 2.17], [9.19, -6.78, 2.21], [10.7, -4.69, 2.19], [9.19, -2.56, 2.2], [10.69, -0.43, 2.22], [12.19, -6.8, 2.19], [13.67, -4.66, 2.23], [12.2, -2.54, 2.24], [13.7, -0.45, 2.15], [0.2, -6.76, 2.2], [1.73, -4.71, 2.09], [0.23, -2.57, 2.19], [1.69, -0.43, 2.21], [3.21, -4.67, 4.27], [4.72, -2.56, 4.23], [3.21, -0.46, 4.28], [4.69, -6.8, 4.23], [6.2, -4.7, 4.28], [7.68, -2.56, 4.25], [6.19, -0.44, 4.27], [7.7, -6.8, 4.25], [9.19, -4.68, 4.3], [10.69, -2.55, 4.26], [9.19, -0.45, 4.3], [10.7, -6.79, 4.27], [12.18, -4.67, 4.31], [13.7, -2.55, 4.27], [12.2, -0.44, 4.32], [13.68, -6.79, 4.26], [0.22, -4.68, 4.31], [1.7, -2.56, 4.24], [0.21, -0.43, 4.3], [1.72, -6.79, 4.25], [3.2, -2.57, 6.35], [4.7, -0.45, 6.38], [3.21, -6.8, 6.36], [4.7, -4.68, 6.4], [6.2, -2.58, 6.35], [7.69, -0.45, 6.41], [6.2, -6.8, 6.35], [7.72, -4.68, 6.41], [9.19, -2.56, 6.37], [10.71, -0.45, 6.43], [9.2, -6.81, 6.38], [10.67, -4.68, 6.41], [12.19, -2.56, 6.36], [13.67, -0.44, 6.46], [12.19, -6.79, 6.38], [13.71, -4.68, 6.42], [0.22, -2.56, 6.38], [1.71, -0.44, 6.43], [0.21, -6.81, 6.4], [1.7, -4.68, 6.42], [3.23, -0.44, 8.46], [4.69, -6.8, 8.51], [3.23, -4.68, 8.45], [4.71, -2.56, 8.47], [6.19, -0.44, 8.43], [7.7, -6.78, 8.46], [6.21, -4.67, 8.44], [7.71, -2.58, 8.53], [9.18, -0.46, 8.47], [10.73, -6.8, 8.56], [9.22, -4.68, 8.48], [10.69, -2.54, 8.51], [12.17, -0.44, 8.5], [13.68, -6.79, 8.57], [12.16, -4.64, 8.4], [13.66, -2.52, 8.51], [0.25, -0.45, 8.51], [1.71, -6.76, 8.51], [0.18, -4.65, 8.5], [1.72, -2.57, 8.51], [3.24, -6.75, 10.57], [4.75, -4.65, 10.64], [3.21, -2.65, 10.48], [4.57, -0.58, 11.16], [6.19, -6.8, 10.5], [10.44, -6.71, 12.6], [6.19, -2.54, 10.54], [7.65, -8.89, 10.62], [9.19, -6.85, 10.5], [7.75, -4.86, 11.17], [9.2, -2.64, 10.56], [10.49, -0.62, 11.35], [12.16, -7.09, 10.68], [13.94, -6.21, 12.91], [12.2, -2.42, 10.59], [14.22, -8.97, 11.63], [0.25, -6.78, 10.56], [1.74, -4.76, 11.22], [0.17, -2.72, 10.48], [1.75, -2.3, 12.66], [1.8, -4.15, 13.0], [7.46, -4.31, 13.02], [12.86, -4.62, 13.81], [4.58, -8.53, 13.01], [10.14, -8.48, 13.11], [13.87, -8.1, 13.23], [2.69, -1.69, 13.97], [8.09, -1.57, 13.86], [12.71, -1.84, 14.08], [5.49, -5.9, 13.94], [10.62, -5.95, 14.1], [0.25, -5.97, 14.06], [3.76, -0.58, 14.36], [9.14, -8.94, 14.36], [13.51, -0.55, 14.59], [6.55, -4.77, 14.34], [11.57, -4.87, 14.8], [1.24, -4.79, 14.43], [0.46, -3.54, 15.11], [5.78, -3.45, 14.86], [10.69, -3.56, 15.14], [3.04, -7.74, 14.98], [8.33, -7.65, 14.88], [12.67, -7.94, 15.45], [4.9, -1.07, 15.41], [10.03, -1.03, 15.58], [-0.18, -1.03, 15.51], [7.57, -5.24, 15.5], [12.2, -5.43, 16.17], [2.41, -5.28, 15.45], [0.36, -2.38, 16.23], [5.46, -2.43, 16.08], [10.47, -2.42, 16.26], [2.91, -6.66, 16.16], [8.06, -6.65, 16.12], [12.76, -6.87, 16.64], [1.81, -2.14, 16.89], [6.81, -2.16, 16.92], [11.82, -2.17, 17.09], [4.35, -6.45, 16.87], [9.41, -6.43, 16.98], [14.26, -6.68, 17.15], [4.32, -3.02, 17.06], [9.32, -2.89, 17.31], [14.31, -2.9, 17.38], [6.89, -7.23, 17.07], [11.79, -7.38, 17.82], [1.86, -7.17, 17.29], [2.95, -2.73, 17.88], [7.88, -2.73, 17.99], [12.91, -2.69, 18.15], [5.49, -7.03, 17.85], [10.29, -6.95, 18.23], [0.5, -7.01, 18.15], [2.51, -4.14, 18.53], [7.44, -4.18, 18.55], [12.41, -4.05, 18.87], [5.08, -8.47, 18.47], [9.59, -8.24, 18.86], [0.14, -8.36, 18.96], [3.17, -1.66, 19.06], [7.94, -1.74, 19.28], [13.07, -1.56, 19.29], [5.67, -6.0, 19.09], [10.41, -5.77, 19.33], [0.62, -5.81, 19.22], [4.16, -9.02, 19.68], [8.75, -9.0, 19.98], [14.04, -8.98, 20.02], [6.53, -4.81, 19.73], [11.42, -4.7, 19.96], [1.67, -4.71, 19.78], [0.87, -3.49, 20.45], [5.57, -3.69, 20.35], [10.47, -3.58, 20.64], [3.36, -7.78, 20.3], [7.74, -7.98, 20.72], [13.08, -7.84, 20.65], [5.03, -1.21, 20.86], [9.79, -1.1, 21.1], [-0.18, -1.25, 21.23], [7.47, -5.37, 20.92], [12.33, -5.4, 21.11], [2.61, -5.39, 20.89], [13.48, -4.77, 10.86], [4.97, -6.82, 12.6], [7.71, -2.58, 12.55], [1.75, -8.91, 10.78], [13.24, -3.06, 12.92], [10.89, -4.73, 10.83], [14.86, -10.6, 12.63]], "top_of_the_easiest_route_A": [[3.05, -0.23, 0.2], [4.18, -7.83, 24.22], [3.31, -4.6, 0.14], [4.09, -3.41, 24.14], [6.31, -0.38, 0.15], [7.1, -7.71, 24.37], [6.32, -4.42, 0.19], [7.38, -3.42, 23.81], [9.28, -0.2, 0.21], [10.08, -7.59, 23.8], [9.23, -4.55, 0.22], [10.66, -2.52, 0.08], [12.12, -0.31, 0.22], [13.04, -7.75, 24.34], [12.22, -4.42, 0.24], [12.87, -3.31, 23.64], [0.27, -0.23, 0.21], [0.79, -7.56, 23.6], [0.08, -4.5, 0.21], [1.73, -2.67, 0.03], [0.24, -2.73, 21.72], [5.24, -2.66, 21.55], [10.26, -2.48, 21.78], [2.75, -6.89, 21.5], [7.68, -6.74, 21.75], [12.79, -6.76, 21.79], [1.25, -2.55, 22.99], [6.49, -2.48, 22.59], [11.62, -2.32, 22.66], [3.7, -6.8, 22.83], [9.06, -6.65, 22.62], [14.03, -6.82, 22.89], [3.99, -3.16, 22.41], [9.15, -2.93, 22.92], [13.97, -3.56, 22.31], [6.5, -6.99, 22.83], [11.67, -7.21, 22.92], [1.38, -7.52, 21.98], [3.23, -6.8, 2.18], [4.73, -4.68, 2.13], [3.21, -2.57, 2.15], [4.7, -0.46, 2.07], [6.2, -6.81, 2.15], [7.71, -4.67, 2.17], [6.19, -2.56, 2.18], [7.71, -0.46, 2.16], [9.2, -6.78, 2.21], [10.7, -4.69, 2.19], [9.19, -2.56, 2.19], [10.7, -0.43, 2.22], [12.19, -6.79, 2.19], [13.67, -4.66, 2.23], [12.21, -2.54, 2.24], [13.7, -0.45, 2.14], [0.2, -6.76, 2.2], [1.73, -4.71, 2.09], [0.23, -2.56, 2.19], [1.69, -0.43, 2.21], [3.21, -4.67, 4.27], [4.72, -2.56, 4.23], [3.21, -0.46, 4.27], [4.69, -6.8, 4.22], [6.21, -4.7, 4.27], [7.69, -2.56, 4.24], [6.19, -0.44, 4.27], [7.7, -6.8, 4.24], [9.2, -4.68, 4.3], [10.7, -2.55, 4.26], [9.2, -0.45, 4.29], [10.71, -6.79, 4.26], [12.19, -4.67, 4.31], [13.71, -2.55, 4.28], [12.21, -0.44, 4.32], [13.69, -6.78, 4.25], [0.23, -4.68, 4.3], [1.7, -2.56, 4.24], [0.22, -0.43, 4.3], [1.72, -6.78, 4.25], [3.2, -2.57, 6.35], [4.69, -0.46, 6.38], [3.21, -6.8, 6.35], [4.71, -4.69, 6.4], [6.21, -2.59, 6.34], [7.7, -0.46, 6.39], [6.2, -6.8, 6.33], [7.73, -4.69, 6.41], [9.2, -2.56, 6.36], [10.73, -0.45, 6.42], [9.21, -6.82, 6.35], [10.69, -4.68, 6.42], [12.2, -2.57, 6.38], [13.69, -0.44, 6.46], [12.21, -6.79, 6.37], [13.71, -4.68, 6.43], [0.22, -2.55, 6.38], [1.71, -0.44, 6.43], [0.22, -6.8, 6.39], [1.7, -4.67, 6.42], [3.2, -0.44, 8.48], [4.67, -6.82, 8.49], [3.22, -4.67, 8.43], [4.73, -2.55, 8.42], [6.2, -0.46, 8.38], [7.73, -6.79, 8.42], [6.21, -4.69, 8.45], [7.71, -2.61, 8.55], [9.2, -0.47, 8.44], [10.74, -6.8, 8.51], [9.24, -4.69, 8.46], [10.7, -2.55, 8.52], [12.2, -0.44, 8.49], [13.69, -6.79, 8.55], [12.19, -4.66, 8.44], [13.69, -2.53, 8.56], [0.25, -0.43, 8.53], [1.74, -6.76, 8.51], [0.2, -4.65, 8.5], [1.68, -2.57, 8.53], [3.28, -6.71, 10.62], [4.71, -4.64, 10.57], [3.26, -2.61, 10.45], [4.54, -0.52, 11.25], [6.25, -7.02, 10.35], [10.44, -6.67, 12.59], [6.15, -2.53, 10.55], [7.74, -8.99, 10.54], [9.22, -6.86, 10.45], [7.82, -5.08, 11.61], [9.2, -2.66, 10.58], [10.47, -0.59, 11.34], [12.16, -7.01, 10.63], [13.92, -6.2, 12.89], [12.17, -2.36, 10.59], [13.97, -8.84, 11.37], [0.28, -6.74, 10.52], [1.72, -4.7, 11.21], [0.2, -2.58, 10.6], [2.16, -2.35, 12.6], [1.87, -4.13, 13.02], [7.43, -4.18, 13.21], [12.75, -4.75, 13.84], [4.68, -8.38, 13.08], [10.14, -8.44, 13.11], [13.9, -8.12, 13.13], [2.9, -1.68, 14.01], [8.05, -1.47, 13.82], [12.95, -1.93, 13.96], [5.13, -5.58, 14.13], [10.46, -5.97, 14.15], [0.24, -5.94, 14.02], [3.85, -0.48, 14.42], [9.12, -8.89, 14.35], [13.6, -0.57, 14.49], [6.4, -4.64, 14.46], [11.46, -4.96, 14.85], [1.23, -4.76, 14.43], [0.44, -3.49, 15.06], [5.81, -3.23, 14.96], [10.7, -3.56, 15.16], [3.01, -7.69, 14.97], [8.31, -7.62, 14.91], [12.7, -8.01, 15.36], [4.94, -0.87, 15.55], [10.02, -1.04, 15.54], [-0.1, -0.98, 15.44], [7.41, -5.24, 15.57], [12.12, -5.54, 16.2], [2.35, -5.24, 15.5], [0.37, -2.35, 16.19], [5.47, -2.26, 16.19], [10.45, -2.42, 16.27], [2.88, -6.62, 16.18], [7.99, -6.64, 16.14], [12.71, -6.98, 16.61], [1.81, -2.13, 16.88], [6.82, -2.04, 17.05], [11.8, -2.15, 17.08], [4.3, -6.44, 16.91], [9.34, -6.4, 17.0], [14.2, -6.76, 17.16], [4.33, -2.91, 17.13], [9.31, -2.88, 17.32], [14.3, -2.85, 17.34], [6.85, -7.27, 17.1], [11.7, -7.53, 17.74], [1.82, -7.17, 17.28], [2.93, -2.7, 17.9], [7.88, -2.72, 18.05], [12.91, -2.66, 18.13], [5.45, -7.04, 17.87], [10.26, -6.97, 18.2], [0.47, -7.01, 18.15], [2.5, -4.13, 18.52], [7.42, -4.18, 18.54], [12.43, -4.03, 18.86], [5.04, -8.48, 18.47], [9.53, -8.23, 18.87], [0.16, -8.36, 18.99], [3.1, -1.64, 19.1], [7.99, -1.8, 19.38], [13.07, -1.54, 19.27], [5.65, -6.02, 19.11], [10.48, -5.78, 19.28], [0.59, -5.78, 19.18], [4.13, -9.02, 19.69], [8.75, -9.01, 20.02], [14.04, -8.97, 20.02], [6.52, -4.82, 19.72], [11.44, -4.69, 19.95], [1.65, -4.71, 19.77], [0.86, -3.48, 20.44], [5.56, -3.7, 20.35], [10.48, -3.59, 20.64], [3.36, -7.77, 20.31], [7.73, -8.01, 20.75], [13.07, -7.83, 20.65], [5.02, -1.22, 20.86], [9.82, -1.07, 21.12], [-0.19, -1.25, 21.24], [7.48, -5.38, 20.91], [12.34, -5.39, 21.11], [2.58, -5.4, 20.88], [13.55, -4.7, 10.89], [4.9, -6.6, 12.74], [7.68, -2.53, 12.55], [1.73, -8.87, 10.88], [12.89, -3.26, 12.82], [10.88, -4.69, 10.92], [6.55, -6.22, 12.2]]}, "notes_on_the_results": {"doubts": ["For O as an interstitial, at the interface: the host can rebuild around it into a structure that is 0.14 eV lower in r²SCAN, at the relaxations' settings. That was set aside, so its forms here are only metastable, and a route through rebuilt ones might have a lower top."]}, "run_times": ["search for forms and paths on the learned potential PET-MAD (229 atoms): 8,510 s on 16 vCPUs (Intel Xeon).", "r²SCAN relaxations of forms, paths and saddles in the DFT code, 45 runs (229 atoms): 130 to 4,532 s each on 16 vCPUs (AMD EPYC, Intel Xeon, Intel Xeon 6975P-C).", "search for forms and paths on the learned potential PET-MAD, 12 runs (129 to 229 atoms): 3 to 1,438 s each on 8 vCPUs (AMD EPYC, Intel Xeon).", "r²SCAN single point, with a search for lower electronic states, in the DFT code, 25 runs (129 to 433 atoms): 40 to 147 s each on one H100.", "PBEsol stresses of the perfect crystal, for its lattice, in the DFT code (2 atoms): 8 s on 16 vCPUs (AMD EPYC).", "PBEsol single point, with a search for lower electronic states, in the DFT code, 5 runs (228 to 229 atoms): 29 to 35 s each on one H100.", "RPBE stresses of the perfect crystal, for its lattice, in the DFT code (2 atoms): 8 s on 16 vCPUs (AMD EPYC).", "RPBE single point, with a search for lower electronic states, in the DFT code, 5 runs (228 to 229 atoms): 31 to 43 s each on one H100.", "r²SCAN relaxations of forms, paths and saddles in the DFT code, 3 runs (129 atoms): 381 to 1,153 s each on 8 vCPUs (AMD EPYC, Intel Xeon).", "r²SCAN single point, with a search for lower electronic states, in the DFT code, 4 runs (128 to 129 atoms): 238 to 603 s each on 16 vCPUs (AMD EPYC, AMD EPYC 9755, AMD EPYC 9R45).", "PBEsol single point, with a search for lower electronic states, in the DFT code, 4 runs (128 to 129 atoms): 93 to 308 s each on 16 vCPUs (AMD EPYC, Intel Xeon).", "RPBE single point, with a search for lower electronic states, in the DFT code, 4 runs (128 to 129 atoms): 81 to 113 s each on 16 vCPUs (AMD EPYC).", "r²SCAN relaxation (129 atoms): 156 s on 8 vCPUs (AMD EPYC).", "r²SCAN relaxation (433 atoms): 26 s on one H100."]}